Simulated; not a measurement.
{"formula": "ZnAu2F12", "space_group": "C2/c", "property": "effective masses", "method": {"name": "r²SCAN without spin–orbit coupling or phonons, as the bare bands' conductivity masses, averaged over each edge's carriers at 300 K", "program": "The DFT code and BoltzTraP2 26.3.1"}, "notes": ["A carrier's mass is the harmonic mean over directions.", "The distance to the next band is the least at one k-point, among the states within 0.1 eV of the edge.", "Coordinates of k are in the reciprocal axes of the conventional cell.", "The remaining notes are on the crystal's structure and ground state.", "In our tests on compounds of Rh, Ir, Pd, Pt or Au with oxygen or a halogen, the gap in r²SCAN was typically 30 to 50% narrower than HSE06's, which may itself be too wide."], "caution": "Some of these results are doubtful; see the notes after them.", "structure": {"cell": {"a": 10.565, "b": 8.489, "c": 9.834, "beta": 117.11}, "sites": [["Zn", "4e", 0, 0.1664, 0.25], ["Au", "8f", 0.2487, 0.0007, 0.6232], ["F", "8f", 0.1261, 0.1595, 0.4788], ["F", "8f", 0.1262, -0.0014, 0.7243], ["F", "8f", 0.1336, 0.3489, 0.7376], ["F", "8f", 0.131, 0.3345, 0.2396], ["F", "8f", 0.132, 0.157, 0.9914], ["F", "8f", 0.1341, 0.4955, 0.4742]], "relaxed_in": "r²SCAN", "starting_structure": "a guess, made by putting other elements into another crystal's structure, and relaxing or resizing it with learned potentials"}, "values": {"electron_mass_mₑ": 4.8, "electron_masses_by_direction_mₑ": {"at 4° from the normal to the bc plane": 3.2, "at 4° from c": 5.9, "along b": 7.0}, "electron_density_of_states_mass_mₑ": 9.0, "effective_density_of_conduction_states_at_300_K_per_cm3": 6.8e+20, "conduction_bottom_at": "zone-boundary point k = (0.5, 0.5, 0)", "distance_to_the_next_conduction_band_eV": 0.01, "hole_mass_mₑ": 9.2, "hole_masses_by_direction_mₑ": {"at 9° from the normal to the bc plane": 5.3, "at 9° from c": 10, "along b": 26}, "hole_density_of_states_mass_mₑ": 16, "effective_density_of_valence_states_at_300_K_per_cm3": 1.6e+21, "valence_top_at": "zone-boundary point k = (0.5, 0.5, 0)", "distance_to_the_next_valence_band_eV": 0.0}, "ground_state": {"method": "r²SCAN", "program": "dft", "energy_above_hull_meV_per_atom": 0, "magnetic_order": "none"}, "notes_on_the_results": {"notes": ["The gap of these bands, 2.37 eV, is well under HSE06's with spin–orbit coupling, 4.01, so their edges may be other states than the real ones, or have other shapes."], "on_the_method": {"known_error": "We have no test on bands as narrow as its electrons' and holes', whose masses depend strongly on the functional, and whose real carriers often hop as small polarons."}}, "run_times": {"this_property": ["r²SCAN single point with band energies, 5 runs (30 atoms, 36 k-points): from 14 s (bands at 44 k-points) to 48 s (bands at 320 k-points) on 16 vCPUs (AMD EPYC), summing to 3.1 min.", "BoltzTraP2, band interpolation and Boltzmann transport (30 atoms, 20 bands, 563 irreducible k-points): 14 s on 4 vCPUs (AMD EPYC).", "Together these used 50 vCPU-minutes."]}}